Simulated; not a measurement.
{"subject": "Diffusion of Pt along the coincidence interface of Cu(111) with N-terminated WC-type TaN(0001)", "series": ["Solutes and the host's own atoms diffusing along the coincidence interface of Cu(111) with N-terminated WC-type TaN(0001), in which the moving element changes", "Diffusion of Pt along interfaces of Cu (fcc), in which the liner or cap changes"], "method": "Plane-wave PAW r²SCAN, at a cutoff of 570 eV, with no spin–orbit coupling, zero-point energy, tunnelling or entropy. The periodic cell has 147 sites and one defect, 8.8 Å from its images. Its size is fixed, as are the atoms at its second interface, 14.0 Å away through the Cu and 9.9 Å on the other side. The perfect crystal's cell has 108 sites, and meshes that are about as dense. A learned potential proposed the defect's forms and the hops between them, some of several atoms at once, from 4.5 Å into the Cu, where heights are negative, to 1.0 Å beyond the interface. The guest wasn't tried on the sites of the TaN or inside that, where it may lie lower. An optimiser of ours then relaxed on r²SCAN's forces the forms that might be lowest, and the forms and saddles of the lowest routes, aiming at 0.03 eV/Å, on 6 k-points and with a Gaussian smearing of 0.25 eV. Those runs had no spin. It passed by those of the host's hops that the potential, corrected by the case's DFT results, put about 0.3 eV or more under their route's top. Hops in which atoms pass from site to site in a ring round the cell were left out. Each relaxed hop was traced from end to end, in steps that move no atom by more than about 1 Å, so a short one may have no points but its ends and its top. No frequencies were calculated. Each energy is a single point on 35 k-points, with a search for lower electronic states, extrapolated from a smearing of 0.15 eV. There the program solves a few k-points and interpolates to the rest, and the search's trials take a coarser mesh. The other methods are such single points on r²SCAN's deciding structures, on 35 k-points, scaled to their own volume of Cu: PBEsol (480 eV, lengths × 0.9964) and RPBE (480 eV, lengths × 1.0269). Lengths, charges and moments are r²SCAN's. A route is a chain of hops that carries Pt on without end, at least partly along the named direction, and its migration barrier is its highest point over that defect's lowest form. A guest and its vacancy or extra atom travel together, within about half the cell's width, so routes on which they part are left out. Each activation energy counts from the lowest state in its own cell, so where the interface binds the mover it can have a higher one than the crystal and still carry more. An activation energy adds the cost of forming that defect from the lowest state of Pt in the same cell, with the host's atoms taken from or given to the perfect crystal.", "known_errors": "In random cases without a gap, a second search, twice as hard and on another potential, changed the easiest direction's value by 0.03 eV on average (2% of the mean value), and by over 0.1 eV in 4 of 32, and the other direction's by 0.02 eV on average (1% of the mean value), and by over 0.1 eV in 3 of 32. In tests, mostly of metals' grain boundaries, a new search in a cell of about twice the area changed the easiest direction's value by 0.15 eV on average (8% of the mean value), and by over 0.1 eV in 7 of 12, and the other direction's by 0.13 eV on average (6% of the mean value), and by over 0.1 eV in 3 of 11. One ordered boundary or interface at 0 K isn't a real one, which is more disordered and has many routes.", "lab_check": "This sort missed its lab check, of activation energies along wires' interfaces. Differences between liners or caps were off by 0.39 eV, or 128% of their measured size. Real liners and caps are often amorphous, and ours are crystals.", "clean_interface": {"method": "r²SCAN", "surface_cells_of_wire_and_partner": [4, 3], "angle_between_their_shortest_lattice_vectors_deg": 30.0, "wire_strain_percent": 0, "partner_principal_strains_percent": [-0.6, -0.6], "wire_thickness_A": 14.0, "partner_thickness_A": 9.9, "wire_atoms_in_a_full_layer": 12, "wire_atoms_added_at_the_interface": 0, "wires_outer_layers": [{"atoms": 12, "spacing_from_the_partners_first_layer_A": 1.65}], "pairs_across_the_interface": {"Cu-N": {"shortest_A": 1.88, "within_2.44_A": {"pairs_per_nm2": 31.6, "mean_A": 2.1}}, "Cu-Ta": {"shortest_A": 2.92, "within_3.62_A": {"pairs_per_nm2": 40.6, "mean_A": 3.34}}}, "work_of_parting_one_layer_within_the_wire_J_m2": 3.32, "found_by": "learned potentials' searches over translations and the number of the wire's atoms, with the lowest forms relaxed in r²SCAN. The orientation and termination were chosen, and the interface was kept sharp."}, "in_the_perfect_crystal": [{"defect": "Pt on a site", "searched": {"PET-MAD": {"starts": 5, "forms": 1}, "r²SCAN": {"forms": 1}}, "forms": [{"form": "A", "Pt": {"neighbours_A": {"Cu": [2.57, 2.57, 2.57, 2.57, 2.57, 2.57, 2.57, 2.57, 2.57, 2.57, 2.57, 2.58]}, "next_atom_beyond_those_A": 3.58, "Voronoi_volume_A3": 12.1, "from_the_nearest_Cu_site_A": 0.0, "Bader_charge_e": -0.74}, "over_the_lowest_form_eV": {"r²SCAN": 0.0}}], "lowest_form_over_the_lowest_state_of_Pt_here_eV": {"r²SCAN": 0.0, "PBEsol": 0.0, "RPBE": 0.0}}, {"defect": "Pt in place of Cu, with one Cu vacancy", "searched": {"PET-MAD": {"starts": 20, "forms": 6, "paths": 8}, "r²SCAN": {"forms": 6, "paths": 1}}, "forms": [{"form": "A", "Pt": {"neighbours_A": {"Cu": [2.56, 2.56, 2.57, 2.57, 2.57, 2.57, 2.57, 2.57, 2.58, 2.58, 2.58, 2.58]}, "next_atom_beyond_those_A": 3.58, "Voronoi_volume_A3": 12.0, "from_the_nearest_Cu_site_A": 0.02, "Bader_charge_e": -0.75}, "emptiest_Cu_site_before_it_was_emptied": {"neighbours_A": {"Cu": [2.53, 2.53, 2.53, 2.53, 2.53, 2.53, 2.53, 2.53, 2.53, 2.53, 2.53, 2.53]}, "next_atom_beyond_those_A": 3.58, "Voronoi_volume_A3": 11.4}, "nearest_atom_to_that_site_now_A": 2.5, "Pt_to_that_A": 3.56, "over_the_lowest_form_eV": {"r²SCAN": 0.0}}, {"form": "B", "Pt": {"neighbours_A": {"Cu": [2.54, 2.54, 2.54, 2.54, 2.56, 2.57, 2.59, 2.59, 2.59, 2.59, 2.6]}, "next_atom_beyond_those_A": 3.51, "Voronoi_volume_A3": 13.0, "from_the_nearest_Cu_site_A": 0.06, "Bader_charge_e": -0.71}, "emptiest_Cu_site_before_it_was_emptied": {"neighbours_A": {"Cu": [2.53, 2.53, 2.53, 2.53, 2.53, 2.53, 2.53, 2.53, 2.53, 2.53, 2.53, 2.53]}, "next_atom_beyond_those_A": 3.58, "Voronoi_volume_A3": 11.4}, "nearest_atom_to_that_site_now_A": 2.46, "Pt_to_that_A": 2.46, "over_the_lowest_form_eV": {"r²SCAN": 0.0}}, {"form": "C", "Pt": {"neighbours_A": {"Cu": [2.57, 2.57, 2.57, 2.57, 2.58, 2.58, 2.58, 2.58, 2.58, 2.58, 2.58, 2.58]}, "next_atom_beyond_those_A": 3.58, "Voronoi_volume_A3": 12.1, "from_the_nearest_Cu_site_A": 0.01, "Bader_charge_e": -0.74}, "emptiest_Cu_site_before_it_was_emptied": {"neighbours_A": {"Cu": [2.53, 2.53, 2.53, 2.53, 2.53, 2.53, 2.53, 2.53, 2.53, 2.53, 2.53, 2.53]}, "next_atom_beyond_those_A": 3.58, "Voronoi_volume_A3": 11.4}, "nearest_atom_to_that_site_now_A": 2.48, "Pt_to_that_A": 6.68, "over_the_lowest_form_eV": {"r²SCAN": 0.02}}, {"form": "D", "Pt": {"neighbours_A": {"Cu": [2.57, 2.57, 2.57, 2.57, 2.58, 2.58, 2.58, 2.58, 2.58, 2.58, 2.58, 2.58]}, "next_atom_beyond_those_A": 3.57, "Voronoi_volume_A3": 12.1, "from_the_nearest_Cu_site_A": 0.01, "Bader_charge_e": -0.74}, "emptiest_Cu_site_before_it_was_emptied": {"neighbours_A": {"Cu": [2.53, 2.53, 2.53, 2.53, 2.53, 2.53, 2.53, 2.53, 2.53, 2.53, 2.53, 2.53]}, "next_atom_beyond_those_A": 3.58, "Voronoi_volume_A3": 11.4}, "nearest_atom_to_that_site_now_A": 2.49, "Pt_to_that_A": 5.65, "over_the_lowest_form_eV": {"r²SCAN": 0.04}}], "lowest_form_over_the_lowest_state_of_Pt_here_eV": {"r²SCAN": 1.12, "PBEsol": 1.22, "RPBE": 0.96}, "main_hops": [{"hop": 1, "between_forms": ["B", "B"], "atoms_that_move_A": [["Pt", 2.4]], "Pt_at_the_top": {"neighbours_A": {"Cu": [2.43, 2.43, 2.43, 2.43, 2.72, 2.72, 2.72, 2.72]}, "next_atom_beyond_those_A": 3.3, "Voronoi_volume_A3": 15.0, "Bader_charge_e": -0.6}, "top_over_its_two_ends_eV": {"r²SCAN": [1.19, 1.19]}, "top_over_the_lowest_form_eV": {"r²SCAN": 1.19}}], "lowest_route_in_any_direction": {"hops_in_a_repeat": 5, "repeat_A": 2.53, "highest_hop": 1, "migration_barrier_eV": {"r²SCAN": 1.19, "PBEsol": 1.21, "RPBE": 1.09}}}, {"defect": "Pt as an interstitial, or on a site beside an interstitial Cu atom", "not_calculated": "The learned potential put this defect's forms, and any routes that it found, over 1 eV above another's."}], "at_the_interface": [{"defect": "Pt on a site", "searched": {"PET-MAD": {"starts": 20, "forms": 4}, "r²SCAN": {"forms": 2}}, "forms": [{"form": "A", "Pt": {"height_A": -2.82, "neighbours_A": {"Cu": [2.56, 2.56, 2.56, 2.58, 2.58, 2.58, 2.58, 2.58, 2.58, 2.61, 2.61, 2.62]}, "next_atom_beyond_those_A": 3.45, "Voronoi_volume_A3": 12.2, "from_the_nearest_Cu_site_A": 0.02, "Bader_charge_e": -0.73}, "over_the_lowest_form_eV": {"r²SCAN": 0.0}}, {"form": "B", "Pt": {"height_A": -2.92, "neighbours_A": {"Cu": [2.48, 2.54, 2.54, 2.56, 2.56, 2.57, 2.57, 2.59, 2.59, 2.6, 2.61, 2.64]}, "next_atom_beyond_those_A": 3.54, "Voronoi_volume_A3": 12.0, "from_the_nearest_Cu_site_A": 0.02, "Bader_charge_e": -0.73}, "over_the_lowest_form_eV": {"r²SCAN": 0.1}}], "lowest_form_over_the_lowest_state_of_Pt_here_eV": {"r²SCAN": 0.0, "PBEsol": 0.0, "RPBE": 0.0}}, {"defect": "Pt in place of Cu, with one Cu vacancy", "searched": {"PET-MAD": {"starts": 96, "forms": 65, "paths": 124}, "r²SCAN": {"forms": 17, "paths": 8, "further_tops_looked_at": 2}}, "forms": [{"form": "A", "Pt": {"height_A": -2.79, "neighbours_A": {"Cu": [2.56, 2.57, 2.57, 2.57, 2.58, 2.58, 2.58, 2.59, 2.59, 2.62, 2.62, 2.63]}, "next_atom_beyond_those_A": 3.42, "Voronoi_volume_A3": 12.3, "from_the_nearest_Cu_site_A": 0.07, "Bader_charge_e": -0.73}, "emptiest_Cu_site_before_it_was_emptied": {"height_A": -0.77, "neighbours_A": {"N": [2.13, 2.14]}, "next_atom_beyond_those_A": 2.48, "Voronoi_volume_A3": 10.9}, "nearest_atom_to_that_site_now_A": 2.17, "Pt_to_that_A": 4.29, "over_the_lowest_form_eV": {"r²SCAN": 0.0}}, {"form": "B", "Pt": {"height_A": -2.79, "neighbours_A": {"Cu": [2.54, 2.55, 2.55, 2.56, 2.56, 2.58, 2.58, 2.59, 2.62, 2.63, 2.63]}, "next_atom_beyond_those_A": 3.35, "Voronoi_volume_A3": 13.1, "from_the_nearest_Cu_site_A": 0.06, "Bader_charge_e": -0.7}, "emptiest_Cu_site_before_it_was_emptied": {"height_A": -0.77, "neighbours_A": {"N": [2.13, 2.14]}, "next_atom_beyond_those_A": 2.48, "Voronoi_volume_A3": 10.9}, "nearest_atom_to_that_site_now_A": 2.17, "Pt_to_that_A": 2.48, "over_the_lowest_form_eV": {"r²SCAN": 0.03}}, {"form": "C", "Pt": {"height_A": -2.89, "neighbours_A": {"Cu": [2.47, 2.53, 2.55, 2.56, 2.57, 2.57, 2.58, 2.58, 2.59, 2.6, 2.6, 2.64]}, "next_atom_beyond_those_A": 3.54, "Voronoi_volume_A3": 12.0, "from_the_nearest_Cu_site_A": 0.03, "Bader_charge_e": -0.75}, "emptiest_Cu_site_before_it_was_emptied": {"height_A": -0.77, "neighbours_A": {"N": [2.13, 2.14]}, "next_atom_beyond_those_A": 2.48, "Voronoi_volume_A3": 10.9}, "nearest_atom_to_that_site_now_A": 2.17, "Pt_to_that_A": 3.68, "over_the_lowest_form_eV": {"r²SCAN": 0.08}}, {"form": "D", "Pt": {"height_A": -0.84, "neighbours_A": {"N": [2.1, 2.35], "Cu": [2.5, 2.51, 2.54, 2.57, 2.58, 2.6, 2.64, 2.65]}, "next_atom_beyond_those_A": 2.98, "Voronoi_volume_A3": 12.0, "from_the_nearest_Cu_site_A": 0.21, "Bader_charge_e": -0.2}, "emptiest_Cu_site_before_it_was_emptied": {"height_A": -0.77, "neighbours_A": {"N": [2.13, 2.14]}, "next_atom_beyond_those_A": 2.48, "Voronoi_volume_A3": 10.9}, "nearest_atom_to_that_site_now_A": 2.17, "Pt_to_that_A": 2.44, "over_the_lowest_form_eV": {"r²SCAN": 0.85}}, {"form": "E", "Pt": {"height_A": -0.85, "neighbours_A": {"N": [2.16, 2.32], "Cu": [2.49, 2.5, 2.52, 2.55, 2.61, 2.64, 2.65, 2.66]}, "next_atom_beyond_those_A": 2.98, "Voronoi_volume_A3": 12.3, "from_the_nearest_Cu_site_A": 0.15, "Bader_charge_e": -0.2}, "emptiest_Cu_site_before_it_was_emptied": {"height_A": -0.77, "neighbours_A": {"N": [2.13, 2.14]}, "next_atom_beyond_those_A": 2.48, "Voronoi_volume_A3": 10.9}, "nearest_atom_to_that_site_now_A": 2.17, "Pt_to_that_A": 2.4, "over_the_lowest_form_eV": {"r²SCAN": 0.92}}], "lowest_form_over_the_lowest_state_of_Pt_here_eV": {"r²SCAN": 0.39, "PBEsol": 0.48, "RPBE": 0.22}, "main_hops": [{"hop": 1, "between_forms": ["one that isn't listed", "one that isn't listed"], "atoms_that_move_A": [["Cu", 2.43]], "Cu_at_the_top": {"height_A": -0.94, "neighbours_A": {"N": [1.9], "Cu": [2.28, 2.32, 2.33]}, "next_atom_beyond_those_A": 2.62, "Voronoi_volume_A3": 13.3, "Bader_charge_e": 0.34}, "top_over_the_lowest_form_eV": {"r²SCAN": 1.49}}, {"hop": 2, "between_forms": ["D", "E"], "atoms_that_move_A": [["Pt", 2.32]], "Pt_at_the_top": {"height_A": -0.97, "neighbours_A": {"N": [1.98], "Cu": [2.37, 2.41, 2.46, 2.65, 2.67]}, "next_atom_beyond_those_A": 2.96, "Voronoi_volume_A3": 14.2, "Bader_charge_e": -0.18}, "top_over_its_two_ends_eV": {"r²SCAN": [0.75, 0.69]}, "top_over_the_lowest_form_eV": {"r²SCAN": 1.61}}], "lowest_route_along_[-101]": {"hops_in_a_repeat": 12, "repeat_A": {"[-101]": 5.06, "[1-21]": 0.0}, "highest_hop": 2, "migration_barrier_eV": {"r²SCAN": 1.61, "PBEsol": 1.62, "RPBE": 1.23}}, "lowest_route_along_[1-21]": {"hops_in_a_repeat": 12, "repeat_A": {"[-101]": 2.53, "[1-21]": 4.38}, "highest_hop": 2, "migration_barrier_eV": {"r²SCAN": 1.61, "PBEsol": 1.62, "RPBE": 1.23}}}, {"defect": "Pt as an interstitial, or on a site beside an interstitial Cu atom", "not_calculated": "The learned potential put this defect's forms, and any routes that it found, over 1 eV above another's."}], "result": {"in the perfect crystal": {"carried_in_r²SCAN_by": "Pt in place of Cu, with one Cu vacancy", "activation_energy_eV": {"r²SCAN": 2.31, "PBEsol": 2.43, "RPBE": 2.05}}, "along [-101]": {"carried_in_r²SCAN_by": "Pt in place of Cu, with one Cu vacancy", "activation_energy_eV": {"r²SCAN": 1.99, "PBEsol": 2.1, "RPBE": 1.45}}, "along [1-21]": {"carried_in_r²SCAN_by": "Pt in place of Cu, with one Cu vacancy", "activation_energy_eV": {"r²SCAN": 1.99, "PBEsol": 2.1, "RPBE": 1.45}}, "segregation_energy_eV_negative_if_bound": {"r²SCAN": -0.01, "PBEsol": -0.02, "RPBE": -0.03}, "easiest_top_over_the_lowest_state_in_the_perfect_crystal_eV": {"r²SCAN": 1.99, "PBEsol": 2.08, "RPBE": 1.42}, "easiest_direction_less_the_perfect_crystal_eV": {"r²SCAN": -0.32, "PBEsol": -0.32, "RPBE": -0.6}, "agreement": "The methods agree on the sign. In r²SCAN, PBEsol and RPBE the activation energy is lower along the interface. They span 0.28 eV, or 47% of the largest.", "with_the_segregation_energy_counted": {"about": "That difference plus the segregation energy is the change in the activation energy of the flux of Pt, while it's dilute and in equilibrium with the perfect crystal. A strongly bound one soon fills its sites, and then gains less.", "easiest_direction_less_the_perfect_crystal_eV": {"r²SCAN": -0.33, "PBEsol": -0.34, "RPBE": -0.63}, "agreement": "The methods agree on the sign. In r²SCAN, PBEsol and RPBE that flux has a lower activation energy along the interface. They span 0.30 eV, or 48% of the largest."}, "log10_rates": {"about": "The common logarithm of (kT/h) exp(−E/kT), per second, with that activation energy as E. The prefactor is assumed, and entropies and correlation are left out, so it may be off by a few powers of ten.", "at_100_C": {"easiest direction": {"r²SCAN": -14.0, "PBEsol": -15.5, "RPBE": -6.7, "spread": 8.8}, "perfect crystal": {"r²SCAN": -18.3, "PBEsol": -19.9, "RPBE": -14.8, "spread": 5.1}}, "at_400_C": {"easiest direction": {"r²SCAN": -1.8, "PBEsol": -2.6, "RPBE": 2.3, "spread": 4.9}, "perfect crystal": {"r²SCAN": -4.1, "PBEsol": -5.0, "RPBE": -2.2, "spread": 2.8}}}}, "structures": {"of": "Pt in place of Cu, with one Cu vacancy, at the interface, relaxed in r²SCAN", "cell_A": [[7.5849, 4.3791, 0.0], [-7.5849, 4.3791, 0.0], [0.0, 0.0, 23.9352]], "interface_at_z_A": 11.97, "symbols": "Ta Ta Ta N N N Ta Ta Ta N N N Ta Ta Ta N N N Cu Cu Cu Cu Cu Cu Cu Cu Cu Cu Cu Cu N N N Ta Ta Ta N N N Ta Ta Ta N N N N N N Ta Ta Ta N N N Ta Ta Ta N N N N N N Ta Ta Ta N N N Ta Ta Ta N N N Cu Cu Cu Cu Cu Cu Cu Cu Cu Cu Cu Cu Cu Cu Cu Cu Cu Cu Cu Cu Cu Cu Cu Cu Cu Cu Cu Cu Cu Cu Cu Cu Cu Cu Cu Cu Cu Cu Cu Cu Cu Cu Cu Cu Cu Cu Cu Cu Cu Cu Cu Cu Cu Cu Cu Cu Cu Cu Cu Cu Cu Cu Cu Cu Cu Cu Cu Cu Cu Cu Pt", "lowest_form_A": [[-1.68, 2.92, 19.83], [3.37, 0.01, 19.83], [0.84, 1.46, 19.83], [1.68, 2.92, 20.98], [1.68, 0.0, 21.09], [-0.84, 1.46, 21.1], [-4.21, 7.3, 19.83], [0.84, 4.39, 19.83], [-1.69, 5.84, 19.83], [-0.84, 7.3, 20.98], [-0.84, 4.38, 21.09], [-3.37, 5.84, 21.1], [0.85, 7.3, 19.83], [5.9, 4.39, 19.83], [3.37, 5.84, 19.83], [4.21, 7.3, 20.98], [4.21, 4.38, 21.09], [1.68, 5.84, 21.1], [1.68, 2.92, 22.86], [2.97, 0.68, 22.65], [0.45, 0.78, 22.65], [-0.9, 2.92, 22.65], [-0.84, 7.3, 22.86], [0.45, 5.06, 22.65], [-2.08, 5.16, 22.65], [-3.43, 7.3, 22.65], [4.21, 7.3, 22.86], [5.5, 5.06, 22.65], [2.98, 5.16, 22.65], [1.63, 7.3, 22.65], [1.68, 2.92, 12.86], [1.68, 0.01, 12.75], [-0.84, 1.46, 12.78], [-1.68, 2.92, 14.02], [3.37, 0.01, 14.02], [0.85, 1.46, 14.02], [1.69, 2.92, 15.5], [1.69, -0.0, 15.5], [-0.84, 1.46, 15.51], [3.37, 2.92, 16.92], [3.37, 0.0, 16.92], [0.84, 1.46, 16.92], [1.68, 2.92, 18.34], [1.68, 0.0, 18.34], [-0.84, 1.46, 18.34], [-0.84, 7.3, 12.86], [-0.87, 4.36, 12.77], [-3.37, 5.85, 12.76], [-4.21, 7.3, 14.02], [0.84, 4.4, 13.97], [-1.68, 5.83, 14.0], [-0.84, 7.3, 15.51], [-0.84, 4.38, 15.5], [-3.37, 5.84, 15.5], [0.84, 7.3, 16.92], [0.84, 4.38, 16.92], [-1.68, 5.84, 16.92], [-0.84, 7.3, 18.34], [-0.84, 4.38, 18.34], [-3.37, 5.84, 18.34], [4.22, 7.3, 12.88], [4.22, 4.38, 12.76], [1.72, 5.85, 12.77], [0.85, 7.3, 14.01], [5.9, 4.38, 14.02], [3.37, 5.83, 14.02], [4.21, 7.3, 15.52], [4.22, 4.38, 15.51], [1.69, 5.84, 15.5], [5.9, 7.3, 16.93], [5.9, 4.38, 16.93], [3.37, 5.84, 16.92], [4.21, 7.3, 18.34], [4.21, 4.38, 18.34], [1.68, 5.84, 18.34], [2.95, 2.18, 0.84], [4.22, 0.02, 0.84], [1.68, 0.01, 0.78], [0.4, 2.2, 0.84], [-0.85, 1.48, 2.9], [-2.11, 3.66, 2.88], [0.41, 3.67, 2.89], [1.67, 1.47, 2.88], [0.41, 0.75, 4.95], [-0.85, 2.94, 4.95], [1.68, 2.94, 4.95], [2.94, 0.76, 4.96], [1.68, 0.03, 7.01], [0.42, 2.22, 7.01], [2.95, 2.22, 7.03], [4.2, 0.04, 7.03], [0.41, 3.74, 9.06], [1.73, 1.48, 9.09], [-2.12, 3.75, 9.09], [1.63, 3.01, 10.99], [2.99, 0.69, 11.21], [0.48, 0.79, 11.26], [-0.86, 3.06, 11.25], [0.42, 6.56, 0.84], [1.7, 4.4, 0.84], [-0.85, 4.39, 0.78], [-2.13, 6.58, 0.84], [-3.38, 5.85, 2.91], [-4.64, 8.04, 2.88], [-2.12, 8.05, 2.88], [-0.86, 5.85, 2.89], [-2.12, 5.13, 4.96], [-3.38, 7.32, 4.95], [-0.85, 7.32, 4.96], [0.41, 5.13, 4.96], [-0.86, 4.41, 7.0], [-2.12, 6.59, 7.02], [0.42, 6.59, 7.03], [1.68, 4.42, 7.02], [-2.16, 8.03, 9.08], [-0.84, 5.87, 9.07], [-3.37, 5.87, 9.15], [-4.65, 8.08, 9.08], [-0.86, 7.33, 10.99], [-2.04, 5.21, 11.22], [-3.47, 7.32, 11.2], [5.48, 6.56, 0.84], [6.75, 4.4, 0.84], [4.21, 4.39, 0.78], [2.92, 6.58, 0.84], [1.68, 5.85, 2.91], [0.42, 8.04, 2.88], [2.94, 8.05, 2.89], [4.2, 5.85, 2.88], [2.94, 5.13, 4.96], [1.68, 7.32, 4.96], [4.2, 7.32, 4.95], [5.47, 5.13, 4.95], [4.2, 4.41, 7.0], [2.94, 6.6, 7.02], [5.46, 6.61, 7.01], [6.73, 4.4, 7.01], [2.91, 8.05, 9.09], [4.16, 5.85, 9.08], [1.66, 5.87, 9.14], [0.44, 8.04, 9.08], [4.21, 7.31, 11.0], [5.45, 5.09, 11.26], [2.87, 5.18, 11.22], [1.59, 7.25, 11.22], [-0.85, 1.51, 9.18]], "top_of_the_easiest_route_A": [[-1.68, 2.92, 19.83], [3.37, 0.01, 19.83], [0.84, 1.46, 19.83], [1.68, 2.92, 20.98], [1.68, 0.0, 21.09], [-0.84, 1.46, 21.1], [-4.21, 7.3, 19.83], [0.84, 4.39, 19.83], [-1.69, 5.84, 19.83], [-0.84, 7.3, 20.98], [-0.84, 4.38, 21.09], [-3.37, 5.84, 21.1], [0.85, 7.3, 19.83], [5.9, 4.39, 19.83], [3.37, 5.84, 19.83], [4.21, 7.3, 20.98], [4.21, 4.38, 21.09], [1.68, 5.84, 21.1], [1.68, 2.92, 22.86], [2.97, 0.68, 22.65], [0.45, 0.78, 22.65], [-0.9, 2.92, 22.65], [-0.84, 7.3, 22.86], [0.45, 5.06, 22.65], [-2.08, 5.16, 22.65], [-3.43, 7.3, 22.65], [4.21, 7.3, 22.86], [5.5, 5.06, 22.65], [2.98, 5.16, 22.65], [1.63, 7.3, 22.65], [1.65, 2.92, 12.87], [1.63, -0.01, 12.79], [-0.87, 1.47, 12.77], [-1.7, 2.92, 14.01], [3.33, 0.0, 14.02], [0.82, 1.46, 14.02], [1.68, 2.92, 15.51], [1.67, -0.0, 15.51], [-0.86, 1.46, 15.51], [3.36, 2.92, 16.92], [3.36, 0.0, 16.92], [0.83, 1.46, 16.93], [1.68, 2.92, 18.34], [1.68, 0.0, 18.34], [-0.85, 1.46, 18.34], [-0.87, 7.32, 12.86], [-0.86, 4.4, 12.77], [-3.38, 5.82, 12.86], [-4.22, 7.32, 14.0], [0.82, 4.39, 14.03], [-1.69, 5.84, 14.02], [-0.86, 7.3, 15.52], [-0.85, 4.38, 15.5], [-3.38, 5.84, 15.51], [0.83, 7.3, 16.93], [0.83, 4.38, 16.93], [-1.7, 5.84, 16.93], [-0.85, 7.3, 18.34], [-0.85, 4.38, 18.34], [-3.38, 5.84, 18.34], [4.18, 7.32, 12.87], [4.21, 4.44, 12.79], [1.68, 5.85, 12.78], [0.83, 7.29, 14.03], [5.88, 4.38, 14.01], [3.35, 5.84, 14.03], [4.21, 7.3, 15.51], [4.2, 4.38, 15.51], [1.67, 5.84, 15.52], [5.89, 7.3, 16.92], [5.89, 4.38, 16.92], [3.36, 5.84, 16.93], [4.21, 7.3, 18.34], [4.21, 4.38, 18.34], [1.68, 5.84, 18.35], [2.98, 2.17, 0.83], [4.26, 0.02, 0.83], [1.71, 0.0, 0.77], [0.42, 2.2, 0.84], [-0.79, 1.46, 2.9], [-2.05, 3.65, 2.86], [0.47, 3.66, 2.88], [1.73, 1.46, 2.88], [0.51, 0.74, 4.95], [-0.77, 2.92, 4.94], [1.76, 2.93, 4.95], [3.02, 0.74, 4.92], [1.8, 0.02, 7.0], [0.52, 2.19, 7.03], [3.06, 2.2, 6.97], [4.32, -0.04, 6.91], [0.48, 3.68, 9.04], [1.85, 1.49, 9.07], [-0.71, 1.43, 9.15], [-1.98, 3.62, 9.02], [1.58, 3.05, 11.0], [0.63, 0.78, 11.2], [-0.86, 2.82, 11.21], [0.46, 6.55, 0.83], [1.72, 4.4, 0.84], [-0.82, 4.38, 0.77], [-2.1, 6.58, 0.84], [-3.32, 5.84, 2.88], [-4.58, 8.03, 2.88], [-2.06, 8.03, 2.87], [-0.79, 5.84, 2.86], [-2.02, 5.11, 4.9], [-3.29, 7.31, 4.92], [-0.73, 7.31, 4.9], [0.5, 5.12, 4.94], [-0.75, 4.39, 6.97], [-1.95, 6.6, 6.9], [0.56, 6.59, 7.0], [1.79, 4.4, 7.04], [-2.01, 8.01, 9.05], [-0.66, 5.86, 9.01], [-3.12, 5.78, 8.81], [-4.5, 8.01, 9.12], [-0.76, 7.3, 10.99], [0.61, 5.19, 11.19], [-1.77, 5.04, 11.06], [5.51, 6.54, 0.83], [6.78, 4.4, 0.84], [4.24, 4.38, 0.77], [2.95, 6.57, 0.84], [1.74, 5.84, 2.9], [0.49, 8.04, 2.86], [3.0, 8.04, 2.87], [4.26, 5.82, 2.87], [3.03, 5.11, 4.96], [1.78, 7.31, 4.94], [4.3, 7.28, 4.91], [5.56, 5.1, 4.95], [4.31, 4.38, 7.02], [3.06, 6.57, 7.03], [5.59, 6.54, 7.01], [6.86, 4.39, 7.02], [3.06, 8.08, 9.05], [4.35, 5.82, 9.11], [1.86, 5.86, 9.15], [0.57, 8.06, 9.08], [4.26, 7.42, 11.0], [5.57, 4.99, 11.21], [3.12, 5.13, 11.22], [1.78, 7.39, 11.22], [3.65, 1.81, 10.99]]}, "run_times": ["search for forms and paths on the learned potential PET-MAD, 13 runs (107 to 147 atoms): 3 to 2,982 s each on 8 vCPUs (AMD EPYC, Intel Xeon).", "search for forms and paths on the learned potential PET-MAD, 2 runs (146 to 148 atoms): 861 to 5,275 s each on 16 vCPUs (Intel Xeon).", "force constants on the learned potential PET-MAD, from which DFT's optimiser starts, 9 runs (146 to 147 atoms): 63 to 207 s each on 8 vCPUs (AMD EPYC, Intel Xeon).", "r²SCAN relaxations of forms, paths and saddles in the DFT code, 10 runs (146 to 147 atoms): 21 to 135 s each on one H100.", "r²SCAN single point, with a search for lower electronic states, in the DFT code, 11 runs (107 to 147 atoms): 39 to 87 s each on one H100.", "PBEsol stresses of the perfect crystal, for its lattice, in the DFT code (1 atoms): 4 s on 16 vCPUs (AMD EPYC).", "PBEsol single point, with a search for lower electronic states, in the DFT code, 9 runs (107 to 147 atoms): 22 to 43 s each on one H100.", "RPBE stresses of the perfect crystal, for its lattice, in the DFT code (1 atoms): 5 s on 16 vCPUs (AMD EPYC).", "RPBE single point, with a search for lower electronic states, in the DFT code, 9 runs (107 to 147 atoms): 24 to 46 s each on one H100.", "PBEsol single point, with a search for lower electronic states, in the DFT code (147 atoms): 477 s on 16 vCPUs (AMD EPYC).", "RPBE single point, with a search for lower electronic states, in the DFT code (147 atoms): 590 s on 16 vCPUs (AMD EPYC).", "r²SCAN relaxations of forms, paths and saddles in the DFT code, 5 runs (107 to 108 atoms): 141 to 454 s each on 8 vCPUs (AMD EPYC).", "r²SCAN single point, with a search for lower electronic states, in the DFT code, 5 runs (107 to 108 atoms): 41 to 53 s each on one H200.", "r²SCAN single point, with a search for lower electronic states, in the DFT code (108 atoms): 474 s on 16 vCPUs (AMD EPYC)."]}